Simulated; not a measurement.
{"property": "binding of a point defect to a dislocation", "host": "Cu", "host_structure": "fcc", "dislocation": "1/2⟨110⟩ edge dislocation", "burgers_vector": "1/2⟨110⟩, 2.52 Å long", "line": "⟨112⟩", "glide_plane": "{111}", "defect": "interstitial H", "series": ["Interstitials at the 1/2⟨110⟩ edge dislocation in Cu, by defect", "Interstitial H at the dislocations of Cu, by dislocation", "Interstitial H at the 1/2⟨110⟩ edge dislocation in fcc elements, by host"], "definition": "The defect's energy in the perfect crystal less that at its best place found at the core, each over the same cell without it, so that a positive value means attraction. The defect is defined by the atoms added and removed, and may take any shape.", "cell": "A periodic cell of 744 atoms, 8.7 Å long along the line, has two straight dislocations of opposite sign. Each lies 22 Å from the nearest other, and the cell was strained to cancel its mean normal stresses across the line, which leaves shear stresses of up to 0.7 GPa. Like dislocations repeat every 39 Å on a glide plane, which makes a split or spread core narrower than a lone one. One dislocation takes the defect.", "method": "Plane-wave PAW DFT in our DFT code, at 0 K, with no vibrations or spin–orbit coupling. Every run has a cutoff of 330 eV (the middle of its fade, and below the program's default for many elements), with our DFT code's larger frozen core for Cu, and Gaussian smearing of 0.25 eV. PBEsol relaxed the structures, at its own lattice. The values in r²SCAN and RPBE are single points on those, scaled to each one's own volume. Each supercell's energy follows our DFT code's search for lower electronic states, magnetic ones included. The reference is a perfect supercell of 288 atoms with the same length along the line. Forces are under 0.02 eV/Å, with the atoms over 10 Å across the line from the defect held, on a 1×1×2 k-mesh that is shifted by a quarter step. Half-shifted meshes of 2×2×7 and 3×3×7 in the two cells, run from the same moments with no new search, change PBEsol's binding by +0.03 eV, which is added to each method's value. They also decide between places within 0.08 eV.", "search": "At the core the learned potential PET-MAD made 72 relaxations, from unlike hollows and other places and from random leaps. DFT relaxed 4 structures: the lowest of those. The perfect crystal was searched likewise, with 2 in DFT.", "known_errors": "This kind of calculation narrowly missed its check against measurements. r²SCAN gave 9 of 13 bindings within a factor of 1.5 (median error 18%), while H in Al, N in Fe, O in Ta and Ag in Al were 36 to 70% too weak. Differences between like cases had 13 of 16 signs right, but a median error of 53%, where 50% was allowed. That covers only the hosts Al, Fe, Ni, Cu, Ag, Ta and W. In a test with embedded-atom potentials, this cell bound a vacancy 16% more strongly in Al and 26% more strongly in Cu than a cell over twice as wide. In 5 DFT repeats, a line at least half as long again changed the binding by 0.015 eV (3%) on average. In 11 random cases, a search twice as wide and from another seed changed none by over 0.03 eV (3%). On nine bindings in Al, Cu, Mo and W, eight of them in smaller cells, r²SCAN in VASP differed by 0.012 eV (2%) on average, and by at most 0.035 eV (9%). On 27 in Al, Nb and Ta it differed by 0.029 eV (4%) on average, and most for Fe, whose moments differed too: by 0.12 eV (14%) in Ta, and by 0.23 eV in Nb, where our DFT code found no binding. In 58 tests of r²SCAN, PBEsol and RPBE on small cells, these settings gave forces within 0.5% of those at 600 eV with the default cores.", "binding_energy_eV": {"PBEsol": 0.12, "r²SCAN": 0.13, "RPBE": 0.1}, "agreement": "All find attraction. They span 0.03 eV, or 26% of their mean size.", "by_place": {"about": "PBEsol's binding at each unlike place that it relaxed, on the relaxations' mesh, plus the finer meshes' change of the best place's binding. So the other rows can be 0.1 eV off.", "columns": ["x from the core's middle (Å)", "y", "the clean site's volume (% over the crystal's)", "nearest atoms", "binding (eV)"], "rows": [[-5.3, 2.3, 4.5, "6 Cu at 1.78–1.91 Å", 0.12], [2.7, 4.3, 3.3, "6 Cu at 1.78–1.88 Å", 0.09], [0.0, 0.3, 1.2, "6 Cu at 1.80–1.90 Å", 0.07], [-5.4, 1.7, 3.9, "4 Cu at 1.67–1.69 Å", -0.04]]}, "structures_in_PBEsol": {"about": "Of the main states. Atoms are given in Å from the guest, with z along the line, and at the core y normal to {111}. The crystal's nearest neighbours are 2.52 Å apart. An interstitial's clean site is the six nearest atoms of the clean cell. A Löwdin charge depends on its basis, and suits only a comparison of the two places.", "clean_core": {"atoms_unlike_the_crystal's_by_common_neighbour_analysis_in_4.36_ang_of_line": {"bcc": 2, "hcp": 10, "other": 8}}, "at_the_core": {"ang_from_the_core's_middle": 5.8, "side": "away from the extra half-plane (stretched)", "clean_site's_Voronoi_volume_percent_over_the_crystal's": 4.5, "nearest_atoms": "6 Cu at 1.78–1.91 Å", "host_atoms_that_moved_over_0.3_bonds": 0, "Lowdin_charge_e": -0.35, "moment_added_to_the_cell_muB": 0.0, "atoms": ["H 0.00 0.00 0.00", "Cu -0.07 -1.01 -1.46", "Cu 0.02 1.06 1.44", "Cu -1.43 -0.95 0.73", "Cu 1.37 1.02 -0.78", "Cu 1.37 -1.01 0.84", "Cu -1.33 1.10 -0.82", "Cu 0.08 3.08 -0.14", "Cu -0.04 -0.98 2.98", "Cu 0.02 1.04 -2.99", "Cu -0.67 -3.09 -0.23", "Cu 2.69 -1.02 -1.34", "Cu -2.64 1.16 1.37", "Cu 2.70 1.01 1.44", "Cu -2.75 -0.88 -1.50", "Cu 1.71 -3.11 -0.38", "Cu 0.52 -3.10 1.88"]}, "in_the_perfect_crystal": {"nearest_atoms": "6 Cu at 1.82 Å", "host_atoms_that_moved_over_0.3_bonds": 0, "Lowdin_charge_e": -0.34, "moment_added_to_the_cell_muB": 0.0, "atoms": ["H 0.00 0.00 0.00", "Cu 0.00 -1.05 -1.48", "Cu 0.00 1.05 1.48", "Cu 1.29 -1.05 0.75", "Cu 1.29 1.05 -0.74", "Cu -1.29 1.05 -0.74", "Cu -1.29 -1.05 0.75", "Cu 0.00 1.04 -2.93", "Cu 0.00 -1.03 2.93", "Cu 2.54 -1.03 -1.46", "Cu 0.00 -3.10 0.00", "Cu 2.54 1.04 1.46", "Cu 0.00 3.11 0.00", "Cu -2.54 -1.03 -1.46", "Cu -2.54 1.04 1.46"]}}, "run_times": ["PBEsol relaxation of the host alone in the dipole's cell, with a search for lower electronic states, in our DFT code (744 atoms): 177 s on one H200.", "a search of a defect's sites and shapes, with the learned potential PET-MAD, 2 runs (288 to 744 atoms): 295 to 567 s each on 16 vCPUs (AMD EPYC).", "PBEsol relaxation of the defect in the dipole's cell, with a search for lower electronic states, in our DFT code, 3 runs (745 atoms): 161 to 176 s each on one H200.", "PBEsol relaxation of the defect in the dipole's cell, with a search for lower electronic states, in our DFT code (745 atoms): 172 s on one H100.", "PBEsol single point of the host alone in the dipole's cell, on a finer mesh, in our DFT code (744 atoms): 81 s on one H200.", "PBEsol single point of the defect in the dipole's cell, on a finer mesh, in our DFT code, 3 runs (745 atoms): 82 to 86 s each on one H200.", "r²SCAN single point of the defect in the dipole's cell, with a search for lower electronic states, in our DFT code (745 atoms): 257 s on one H200.", "r²SCAN single point of the host alone in the dipole's cell, with a search for lower electronic states, in our DFT code (744 atoms): 252 s on one H200.", "RPBE single point of the defect in the dipole's cell, with a search for lower electronic states, in our DFT code (745 atoms): 154 s on one H200.", "RPBE single point of the host alone in the dipole's cell, with a search for lower electronic states, in our DFT code (744 atoms): 149 s on one H200.", "PBEsol relaxation of the host alone in the perfect supercell, with a search for lower electronic states, in our DFT code (288 atoms): 675 s on 16 vCPUs (AMD EPYC).", "PBEsol relaxation of the defect in the perfect supercell, with a search for lower electronic states, in our DFT code, 2 runs (289 atoms): 718 to 873 s each on 16 vCPUs (AMD EPYC).", "PBEsol single point of the host alone in the perfect supercell, on a finer mesh, in our DFT code (288 atoms): 26 s on one H200.", "PBEsol single point of the defect in the perfect supercell, on a finer mesh, in our DFT code (289 atoms): 25 s on one H200.", "r²SCAN single point of the defect in the perfect supercell, with a search for lower electronic states, in our DFT code (289 atoms): 1,353 s on 16 vCPUs (AMD EPYC).", "r²SCAN single point of the host alone in the perfect supercell, with a search for lower electronic states, in our DFT code (288 atoms): 1,146 s on 16 vCPUs (AMD EPYC).", "RPBE single point of the defect in the perfect supercell, with a search for lower electronic states, in our DFT code (289 atoms): 830 s on 16 vCPUs (AMD EPYC).", "RPBE single point of the host alone in the perfect supercell, with a search for lower electronic states, in our DFT code (288 atoms): 707 s on 16 vCPUs (AMD EPYC)."]}